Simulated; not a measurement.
{"formula": "Hf2IrPd", "space_group": "C2/m", "property": "orbital make-up of the electronic states", "method": {"name": "r²SCAN, with Löwdin's projections of the states", "program": "our DFT code", "known_error": "In our tests on 61 crystals, our DFT code and VASP agreed within 0.05 eV on a centre and 1 point on a share nine times in ten, but another choice of orbitals often changes a share by 10 to 60% of itself, and typically moves a centre by 0.1 eV, or by 0.3 for an early metal's d and 0.7 for a metal's p."}, "notes": ["Our DFT code projects the states on free atoms' orbitals, made orthogonal by Löwdin's method, and our own script averages over energy, so counts and shares are approximate.", "A shell's centre is the mean energy of the middle 80% of its filled states, over all its element's atoms, and its marks are the means around their 10% and 90% points. Its count includes its share of the bonds, so a formally empty shell has one too.", "Energies are from the Fermi level, and states are counted down to −12 eV, or −17 for Hf 5d. A shell may have gaps between its marks, so its centre is a mean and needn't be a level. Weight in a distant band can pull a mark far out, and the centre too.", "Densities of states are of both spins, and are converged to about 5%, except beside narrow peaks and in dips. Those at the Fermi level are averaged over about 0.1 eV, so beside a steep edge they take in its tail.", "The rest of the states lies in shells that aren't named, such as most elements' outer s, or in no orbital, as between the atoms. Most metals' empty p shells aren't projected on, so their neighbours' counts and shares take in part of that weight.", "These states are calculated without spin–orbit coupling, which would split Hf 5d and Ir 5d."], "caution": "The crystal's structure or ground state is in some doubt; see the notes after the results.", "structure": {"cell": {"a": 13.49, "b": 3.235, "c": 8.821, "beta": 130.72}, "sites": [["Hf", "4i", 0.1381, 0, 0.2557], ["Hf", "4i", 0.1465, 0, 0.7783], ["Ir", "4i", 0.409, 0, 0.0357], ["Pd", "4i", 0.4088, 0, 0.5327]], "relaxed_in": "r²SCAN", "starting_structure": "a guess, made by putting other elements into another crystal's structure, and relaxing or resizing it with learned potentials"}, "values": {"filled_shells": {"Hf 5d": {"electrons_per_atom": 2.9, "centre_eV": -2.79, "lower_mark_eV": -5.2, "upper_mark_eV": -0.4}, "Ir 5d": {"electrons_per_atom": 7.9, "centre_eV": -3.38, "lower_mark_eV": -5.0, "upper_mark_eV": -1.8}, "Pd 4d": {"electrons_per_atom": 9.2, "centre_eV": -3.82, "lower_mark_eV": -5.0, "upper_mark_eV": -2.4}}, "states_at_the_fermi_level_per_eV_per_atom": 0.65, "mean_states_per_eV_per_atom_in_ranges_from_the_fermi_level": {"−1.5 to 0 eV": 0.55, "−0.3 to 0 eV": 0.64, "0 to 0.3 eV": 0.57, "0 to 1.5 eV": 0.65}, "shares_at_the_fermi_level_percent": {"Hf 5d": 59, "Ir 5d": 16, "Pd 4d": 5, "the rest": 20}, "states_at_the_fermi_level_per_eV_per_atom_of_its_element": {"Hf 5d": 0.76, "Ir 5d": 0.4, "Pd 4d": 0.13}}, "ground_state": {"method": "r²SCAN", "program": "our DFT code", "energy_above_hull_meV_per_atom": 0, "magnetic_order": "none"}, "notes_on_the_results": {"notes": ["Within 1.5 eV of the Fermi level the density of states, per eV and atom and averaged over about 0.1 eV, is highest (1.03) at +1.20 eV. Within 1.5 eV of the Fermi level it is lowest (0.34) at +0.60 eV.", "The remaining notes are on the crystal's structure and ground state.", "Learned potentials relaxed some other structures of this formula and put them higher, and DFT didn't calculate them, so one may still be lower."]}, "run_times": {"this_property": ["Our DFT code, r²SCAN single point with density of states (8 atoms, 12×12×12 k-mesh, 22×22×22 k-mesh for the density of states): 3.0 min on 16 vCPUs (AMD EPYC)."]}}